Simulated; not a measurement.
{"series": "Pairs of an interstitial Cr with a defect on a site of Si in silicon, at the charge +1", "what_changes": "the partner", "about": "These values are gathered from the members' own records, and the series may have further members that aren't given here. A pair of members is compared in the methods that have both. The methods disagree on it if two put it in opposite orders, each by more than any stated margin, and it's otherwise too close to tell if one is within that margin. Signs are counted likewise. A percentage is null where the mean size is within the margin. Agreement between methods doesn't show that they're right.", "quantities": [{"quantity": "the relaxation volume with the Fermi level tied to the conduction band's edge, in Å³", "methods_and_checks": ["Plane-wave PAW DFT, from supercells' stresses, with each method on its own lattice. Against measurements, and as a share of their mean size, HSE06 missed the volumes of 12 dopants in Si, Ge, GaAs and diamond by 20% on average, the pressure shifts of 16 levels in Si, Ge, GaAs and InP by 19%, and the traceless dipoles of 6 defects in Si and diamond by 26%, with every clear sign right. Most of those levels' shifts are largely the band's own. No other host was checked, and so no oxide or nitride."], "members": [{"member": "Al on a site of Si", "HSE06": 9.7, "DD-r²SCAN": 9.2, "r²SCAN": 8.4}, {"member": "Au on a site of Si", "HSE06": 8.2, "DD-r²SCAN": 7.6, "r²SCAN": 6.6}, {"member": "B on a site of Si", "HSE06": -11.1, "DD-r²SCAN": -11.3, "r²SCAN": -12.2}, {"member": "C on a site of Si", "note": "In the search this pair lay above its separated parts at every Fermi level, so it isn't bound, and would last only while they can't move.", "HSE06": -17.4, "DD-r²SCAN": -17.4, "r²SCAN": -18.1}, {"member": "Ga on a site of Si", "HSE06": 8.5, "DD-r²SCAN": 7.7, "r²SCAN": 6.8}, {"member": "In on a site of Si", "HSE06": 15.8, "DD-r²SCAN": 15.4, "r²SCAN": 14.7}, {"member": "Zn on a site of Si", "HSE06": 6.9, "DD-r²SCAN": 5.7, "r²SCAN": 4.5}], "agreement": {"margin": 0.7, "all methods": {"on_each_member's_sign": {"agree": 7, "disagree": 0}, "on_each_pair's_order": {"agree": 20, "disagree": 0, "too_close_to_tell": 1}}, "DD-r²SCAN against HSE06": {"on_each_member's_sign": {"agree": 7, "disagree": 0}, "on_each_pair's_order": {"agree": 20, "disagree": 0, "too_close_to_tell": 1}, "mean_difference": -0.529, "mean_absolute_difference_as_percent_of_the_mean_size": 4.8, "mean_absolute_difference_in_changes_between_members_as_percent_of_their_mean_size": 3.5}, "r²SCAN against HSE06": {"on_each_member's_sign": {"agree": 7, "disagree": 0}, "on_each_pair's_order": {"agree": 20, "disagree": 0, "too_close_to_tell": 1}, "mean_difference": -1.41, "mean_absolute_difference_as_percent_of_the_mean_size": 12.8, "mean_absolute_difference_in_changes_between_members_as_percent_of_their_mean_size": 4.8}}}]}